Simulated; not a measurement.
{"material": "R-3m Bi₂Te₃(0001) on R-3m RbLaS₂(0001)", "family": "junctions of semiconductors and insulators", "design": {"substrate": "RbLaS2", "film": "Bi2Te3", "fit": 1}, "method": "One abrupt interface between two stoichiometric slabs in vacuum, at 0 K, with the film strained to the substrate. Indices are on the axes of each space group's standard setting. Each crystal was relaxed beforehand in r²SCAN+rVV10 in VASP. The learned potential PET-MAD ranked its faces and endings, and with D3 chose the arrangement, and but for magnetic metals and some other magnets set the film's thinning and inner displacements and each slab's far face, which DFT holds as they are. r²SCAN+rVV10 in our DFT code (PAW, 480 eV, dipole correction) relaxed up to 6 Å on each side of the interface, and the same atoms of each slab alone, for up to three pairs of endings. The values are those of the pair with the highest work of separation less the cost of its two cuts, which is the potential's less what the bare slabs gain in DFT. Band edges are those of the unstrained bulk crystals in HSE06, plus any spin–orbit shift, lined up by the atoms' potentials in each slab's middle, and followed to the interface along any field there. The spin–orbit shifts of Bi₂Te₃ are HSE06's own, on that build. They're how far the whole zone's edges move, against the mean potential, when the coupling is turned on. The spin–orbit shifts of RbLaS₂ are from r²SCAN in VASP.", "check_against_measurements": {"summary": "The valence offsets were compared with published measurements on 103 pairs, whatever face was measured, and the conduction offsets on 40, many of them derived from measured gaps. They were 0.91 and 0.93 eV off (root mean square). Half of the valence offsets were within 0.38 eV, but 19 missed by over 1 eV, and the worst by 3.9 eV. Sorted afterwards, those with a face that is said to be made neutral by a partly filled plane, or with a warning of a field, did no better than predicting no change, and those with a gap of over 6 eV were about 1.2 eV off. The work and the dipole are unchecked. About a fifth of the library was added after this comparison: most of its magnets, ordered alloys and semimetals, every crystal of over 24 atoms, and those with Pr, Nd or a noble gas.", "properties": {"valence offset": {"bar": "missed, with a mean error in a change of 0.92 eV, against a bar of 0.35 and 1.76 for predicting no change", "least_change_taken_as_resolved": "0.95 eV"}, "conduction offset": {"bar": "missed, with a mean error in a change of 0.70 eV, against a bar of 0.35 and 1.42 for predicting no change", "least_change_taken_as_resolved": "0.95 eV"}}}, "known_limit": "Our DFT code often warns that a k-mesh, which is shifted off Γ, lacks the crystal's symmetry. For 107 bulk crystals with that warning, the HSE06 gaps were within 0.1 eV of VASP's. Its effect on the slabs is untested.", "warnings": ["Nothing tests how far the two crystals would react in time, or whether this interface could be grown. Other faces, endings or oxygen contents can give very different values."], "caution": "Some of these results are doubtful; see the notes after them.", "substrate": {"formula": "RbLaS2", "space_group": "R-3m", "lattice_lengths_A": [4.295, 4.295, 22.82], "face": "(0001)", "cells_in_the_ending": 2, "outer_planes_before_relaxing": "Rb, S₂ at 2.3 Å", "on_the_relaxed_bare_face": "each element's outermost atom lies at a depth of 0.0 Å for Rb, 1.9 Å for S and 3.4 Å for La", "hse06_gap_eV": 3.43, "r2scan_rvv10_gap_without_spin_orbit_coupling_eV": 2.92, "spin_orbit_coupling_included": true, "bare_ionisation_energy_eV": 2.78, "bare_electron_affinity_eV": -0.65}, "film": {"formula": "Bi2Te3", "space_group": "R-3m", "lattice_lengths_A": [4.393, 4.393, 31.582], "face": "(0001)", "cells_in_the_ending": 1, "outer_planes_before_relaxing": "Te, Bi at 1.7 Å", "on_the_relaxed_bare_face": "each element's outermost atom lies at a depth of 0.0 Å for Te and 1.8 Å for Bi", "note": "The lattice lengths are the unstrained crystal's, and the bare levels the strained film's.", "hse06_gap_eV": 0.08, "r2scan_rvv10_gap_without_spin_orbit_coupling_eV": 0.72, "spin_orbit_coupling_included": true, "bare_ionisation_energy_eV": 5.25, "bare_electron_affinity_eV": 5.17}, "fit": "2 cells of Bi₂Te₃(0001) on 2 of RbLaS₂(0001), with [1-210] along [11-20], in 32.0 Å² and 54 atoms; the film is strained by −2.2% and −2.2% in the plane and +2.6% along its normal", "values": {"valence_offset_eV": null, "conduction_offset_eV": null, "work_of_separation_J_per_m2": 0.21, "shortest_distance_across_A": 3.81, "interface_dipole_eV": null, "alignment": null}, "standard_errors": {"valence_offset_eV": null, "conduction_offset_eV": null, "interface_dipole_eV": null}, "definitions": {"valence_offset_eV": "The film's valence edge less the substrate's.", "conduction_offset_eV": "The film's conduction edge less the substrate's.", "work_of_separation_J_per_m2": "The energy to part the interface into two relaxed slabs, with the film still strained.", "shortest_distance_across_A": "The shortest distance between an atom of the substrate and one of the film.", "interface_dipole_eV": "How far joining raises the film's levels against the substrate's, from where a common vacuum level puts them.", "standard_errors": "Rough allowances for tied endings, a field in a slab, charge in r²SCAN's bands or a semimetal's gap on the k-mesh. They aren't statistical, and leave out the method's own error."}, "search": ["the learned potential PET-MAD, with D3's dispersion, relaxed 32 placings, and has a work of separation of 0.44 J/m² for this one", "RbLaS₂(0001) is made neutral by a partly filled outer plane, and ends, before relaxing and in 2 cells of its face, in Rb, S₂ at 2.3 Å", "Bi₂Te₃ ends, before relaxing and in one cell of its face, in Te, Bi at 1.7 Å"], "other_endings": [], "bonding": "shortest distance across 3.81 Å (Te–Rb, the film's atom first); contacts within 1.17 times their covalent radii and 0.7 Å of both atoms' shortest: Te–Rb 9.4 per nm² at 3.81–3.88 Å", "structure": {"cell_A": [[-2.148, 3.72, 0.0], [-6.443, -3.72, 0.0], [0.0, 0.0, 69.12]], "symbols": "Rb S S La La S S Rb Rb S S La La S S Rb Rb S S La La S S Rb Te Bi Te Bi Te Te Bi Te Bi Te Te Bi Te Bi Te Te Bi Te Bi Te Te Bi Te Bi Te Te Bi Te Bi Te", "substrate_atoms": 24, "positions_from_the_learned_potential_A": [[-4.33, -0.02, 7.36], [-6.42, -1.23, 9.38], [-2.19, -1.26, 9.31], [-2.14, 1.25, 10.82], [-4.32, -2.49, 10.91], [-4.27, 0.02, 12.4], [-0.03, -0.01, 12.39], [-4.3, 2.48, 14.63], [-6.44, -1.24, 14.63], [-4.3, -2.48, 16.91], [-2.15, 1.24, 16.91], [-8.59, 0.0, 18.43], [-4.3, 0.0, 18.43], [-4.3, 2.48, 19.96], [-6.44, -1.24, 19.96], [-2.15, 1.24, 22.24], [-4.3, -2.48, 22.24], [-4.33, -0.01, 24.4], [-6.42, -3.7, 24.42], [-6.47, -1.25, 26.03], [-2.14, -1.23, 25.92], [-2.18, 1.23, 27.39], [-4.27, -2.45, 27.47], [-4.26, 0.04, 29.57], [-2.07, -1.14, 61.76], [-4.21, 0.1, 60.0], [-4.21, -2.38, 57.89], [-2.06, -1.14, 55.81], [-4.21, 0.1, 54.04], [-4.21, -2.38, 50.95], [-6.36, -1.14, 49.18], [-4.21, 0.1, 47.1], [-4.21, -2.38, 45.01], [-6.36, -1.14, 43.24], [-4.21, 0.1, 40.15], [-4.21, -2.38, 38.38], [-2.06, -1.14, 36.28], [-4.18, 0.11, 34.21], [-4.22, -2.39, 32.45], [-6.36, -1.14, 61.76], [-6.36, -3.62, 60.0], [-2.06, 1.34, 57.89], [-6.36, -1.14, 55.81], [-6.36, -3.62, 54.04], [-2.06, 1.34, 50.95], [-2.06, -1.14, 49.18], [-6.36, -3.62, 47.1], [-2.06, 1.34, 45.01], [-2.06, -1.14, 43.24], [-6.36, -3.62, 40.15], [-2.06, 1.34, 38.38], [-6.36, -1.13, 36.27], [-6.37, -3.63, 34.2], [-2.05, 1.35, 32.4]], "relaxed_positions_A": [[-4.33, -0.02, 7.36], [-6.42, -1.23, 9.38], [-2.19, -1.26, 9.31], [-2.14, 1.25, 10.82], [-4.32, -2.49, 10.91], [-4.27, 0.02, 12.4], [-0.03, -0.01, 12.39], [-4.3, 2.48, 14.63], [-6.44, -1.24, 14.63], [-4.3, -2.48, 16.91], [-2.15, 1.24, 16.91], [-8.59, 0.0, 18.43], [-4.3, 0.0, 18.43], [-4.3, 2.48, 19.96], [-6.44, -1.24, 19.96], [-2.15, 1.24, 22.24], [-4.3, -2.48, 22.24], [-4.33, -0.01, 24.48], [-6.42, -3.7, 24.5], [-6.46, -1.24, 26.08], [-2.14, -1.23, 25.98], [-2.18, 1.23, 27.49], [-4.26, -2.45, 27.56], [-4.26, 0.03, 29.53], [-2.07, -1.15, 61.76], [-4.22, 0.09, 60.01], [-4.22, -2.39, 57.9], [-2.07, -1.15, 55.82], [-4.22, 0.09, 54.05], [-4.22, -2.39, 50.96], [-6.36, -1.15, 49.19], [-4.22, 0.09, 47.1], [-4.22, -2.39, 45.01], [-6.36, -1.15, 43.25], [-4.22, 0.09, 40.16], [-4.22, -2.39, 38.39], [-2.06, -1.15, 36.29], [-4.18, 0.11, 34.22], [-4.21, -2.39, 32.47], [-6.37, -1.15, 61.76], [-6.37, -3.63, 60.01], [-2.07, 1.33, 57.9], [-6.37, -1.15, 55.82], [-6.36, -3.63, 54.05], [-2.07, 1.33, 50.96], [-2.07, -1.15, 49.19], [-6.36, -3.63, 47.1], [-2.07, 1.33, 45.01], [-2.07, -1.15, 43.25], [-6.36, -3.63, 40.16], [-2.07, 1.33, 38.39], [-6.36, -1.14, 36.29], [-6.37, -3.63, 34.22], [-2.04, 1.35, 32.43]], "largest_force_eV_per_A": 0.017}, "notes_on_the_results": {"warnings": ["RbLaS₂'s bare levels, and so the dipole, are those of its partly filled plane, and may be far from a real surface's. So may the line-up, where the crystals hardly bond.", "Spin–orbit coupling may close or invert Bi₂Te₃'s gap, so its edges may be out by a few tenths of an eV.", "The comparison with measurements had no search of the whole zone, and took every spin–orbit shift from r²SCAN, so it doesn't test how the edges of Bi₂Te₃ are found here."], "why_null": "Values of valence_offset_eV, conduction_offset_eV, interface_dipole_eV and alignment that aren't known to be sound are left out."}, "run_times": ["structure search with the learned potential PET-MAD and D3 (54 atoms): 104 s on 16 vCPUs (AMD EPYC).", "r²SCAN+rVV10 potentials and edges of a bulk crystal in our DFT code, 2 runs (4 to 5 atoms): 6 to 7 s each on 16 vCPUs (AMD EPYC).", "HSE06 band edges of a bulk crystal in our DFT code, 2 runs (4 to 5 atoms): 10 to 11 s each on 16 vCPUs (AMD EPYC).", "r²SCAN+rVV10 relaxation of a slab in our DFT code, 3 runs (24 to 54 atoms): 40 to 312 s each on 16 vCPUs (AMD EPYC, Intel Xeon).", "r²SCAN+rVV10 single point of a slab in our DFT code, 3 runs (24 to 54 atoms): 32 to 645 s each on 16 vCPUs (Intel Xeon).", "HSE06 band edges of RbLaS₂, at listed points and over the zone, in our DFT code (4 atoms): 11 s on 16 vCPUs (AMD EPYC).", "HSE06 band edges of Bi₂Te₃, at listed points and over the zone, in our DFT code (5 atoms): 14 s on 16 vCPUs (AMD EPYC).", "HSE06 band edges of Bi₂Te₃ over the zone, without and with spin–orbit coupling, each started from r²SCAN, in our DFT code (5 atoms): 174 s on 16 vCPUs (Intel Xeon)."]}